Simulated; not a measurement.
{"series": "Pairs of Si on a site of Ga with a defect on a site of O in β-Ga2O3, at the charge +1", "what_changes": "the partner", "about": "These values are gathered from the members' own records, and the series may have further members that aren't given here. A pair of members is compared in the methods that have both. The methods disagree on it if two put it in opposite orders, each by more than any stated margin, and it's otherwise too close to tell if one is within that margin. Signs are counted likewise. A percentage is null where the mean size is within the margin. Agreement between methods doesn't show that they're right.", "quantities": [{"quantity": "the relaxation volume with the Fermi level tied to the conduction band's edge, in Å³", "methods_and_checks": ["Plane-wave PAW DFT, from supercells' stresses, with each method on its own lattice. Against measurements, and as a share of their mean size, HSE06 missed the volumes of 12 dopants in Si, Ge, GaAs and diamond by 20% on average, the pressure shifts of 16 levels in Si, Ge, GaAs and InP by 19%, and the traceless dipoles of 6 defects in Si and diamond by 26%, with every clear sign right. Most of those levels' shifts are largely the band's own. No other host was checked, and so no oxide or nitride."], "members": [{"member": "C on a site of O", "note": "In the search this pair lay above its separated parts at every Fermi level, so it isn't bound, and would last only while they can't move.", "HSE06": 7.6, "DD-r²SCAN": 7.6, "r²SCAN": 7.5}, {"member": "N on a site of O", "note": "In the search this pair lay above its separated parts at every Fermi level, so it isn't bound, and would last only while they can't move.", "HSE06": 4.8, "DD-r²SCAN": 4.8, "r²SCAN": 4.4}], "agreement": {"margin": 0.7, "all methods": {"on_each_member's_sign": {"agree": 2, "disagree": 0}, "on_each_pair's_order": {"agree": 1, "disagree": 0}}, "DD-r²SCAN against HSE06": {"on_each_member's_sign": {"agree": 2, "disagree": 0}, "on_each_pair's_order": {"agree": 1, "disagree": 0}, "mean_difference": 0.0, "mean_absolute_difference_as_percent_of_the_mean_size": 0.0, "mean_absolute_difference_in_changes_between_members_as_percent_of_their_mean_size": 0.0}, "r²SCAN against HSE06": {"on_each_member's_sign": {"agree": 2, "disagree": 0}, "on_each_pair's_order": {"agree": 1, "disagree": 0}, "mean_difference": -0.25, "mean_absolute_difference_as_percent_of_the_mean_size": 4.0, "mean_absolute_difference_in_changes_between_members_as_percent_of_their_mean_size": 10.7}}}]}